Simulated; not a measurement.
{"series": "Selective deposition: Ru(dmpd)₂ [bis(2,4-dimethylpentadienyl)ruthenium] on a layer of aniline on each surface", "what_changes": "the surface", "about": "These values are gathered from the members' own records, and the series may have further members that aren't given here. A pair of members is compared in the methods that have both. The methods disagree on it if two put it in opposite orders, each by more than any stated margin, and it's otherwise too close to tell if one is within that margin. Signs are counted likewise. A percentage is null where the mean size is within the margin. Agreement between methods doesn't show that they're right.", "quantities": [{"quantity": "the whole precursor's adsorption energy on the full layer, in eV", "methods_and_checks": ["Plane-wave PAW DFT on slabs in the DFT code. Learned potentials proposed the structures, r²SCAN+rVV10 converged them, and any other method is a single point on those. Energies have no zero-point terms. Each member has the fastest of its searched reactions, by transition-state theory at 250 °C and 10 Pa, so the sort can change along the series. A product can fall back until its by-product leaves, or until a further step uses it up, which is assumed to take a second. An H atom that splits off an arriving molecule on a metal is assumed not to return. The layer is one packing in a small periodic cell, on an ideal slab, and a missing molecule repeats in every cell. A real layer has a range of gaps, and boundaries and dirt, and can spread aside to make room. A co-reactant can also change it, as by hydrolysing a silane's remaining ligands. So these numbers don't say whether a real film grows. No barrier in a layer has been checked against a measurement. Forty cases on layers were searched again, from another seed and with twice the effort. In r²SCAN+rVV10, 76 bound states moved by 0.06 eV on average (5% of the binding), and three were lower by 0.2 to 0.9 eV. 126 reactions' tops moved by 0.15 eV (13% of their mean distance from the gas's level): 12 were lower by 0.2 to 1.3 eV, and 14 higher by 0.2 to 1.0. So the fastest rate at 250 °C moved over a hundredfold on 17 of 75 faces. Both searches share their potentials and their rules for sites, and can miss the same path. These are calculated steps on ideal slabs, and no forecast of whether or where a film grows, even where the methods agree. A rule that we built on such steps called 22 of 50 published cases of selective deposition rightly (44%), where always saying “no selectivity” gets 25."], "members": [{"member": "bare Ru(0001)", "r²SCAN+rVV10": -1.11, "rev-vdW-DF2": -0.91, "optB88-vdW": -1.17}]}, {"quantity": "the energy of the fastest reaction's top on the full layer, from the reactants, in eV"}, {"quantity": "the whole precursor's adsorption energy on the layer with one molecule missing, in eV", "methods_and_checks": ["Plane-wave PAW DFT on slabs in the DFT code. Learned potentials proposed the structures, r²SCAN+rVV10 converged them, and any other method is a single point on those. Energies have no zero-point terms. Each member has the fastest of its searched reactions, by transition-state theory at 250 °C and 10 Pa, so the sort can change along the series. A product can fall back until its by-product leaves, or until a further step uses it up, which is assumed to take a second. An H atom that splits off an arriving molecule on a metal is assumed not to return. The layer is one packing in a small periodic cell, on an ideal slab, and a missing molecule repeats in every cell. A real layer has a range of gaps, and boundaries and dirt, and can spread aside to make room. A co-reactant can also change it, as by hydrolysing a silane's remaining ligands. So these numbers don't say whether a real film grows. No barrier in a layer has been checked against a measurement. Forty cases on layers were searched again, from another seed and with twice the effort. In r²SCAN+rVV10, 76 bound states moved by 0.06 eV on average (5% of the binding), and three were lower by 0.2 to 0.9 eV. 126 reactions' tops moved by 0.15 eV (13% of their mean distance from the gas's level): 12 were lower by 0.2 to 1.3 eV, and 14 higher by 0.2 to 1.0. So the fastest rate at 250 °C moved over a hundredfold on 17 of 75 faces. Both searches share their potentials and their rules for sites, and can miss the same path. These are calculated steps on ideal slabs, and no forecast of whether or where a film grows, even where the methods agree. A rule that we built on such steps called 22 of 50 published cases of selective deposition rightly (44%), where always saying “no selectivity” gets 25."], "members": [{"member": "bare Ru(0001)", "r²SCAN+rVV10": -2.68, "rev-vdW-DF2": -2.02, "optB88-vdW": -1.82}]}, {"quantity": "the energy of the fastest reaction's top on the layer with one molecule missing, from the reactants, in eV"}]}